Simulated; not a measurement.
{"series": "Single impacts of O at 5 eV on a rearranged form of bare β-Si₃N₄(0001), along the normal", "what_changes": "the aim", "about": "These values are gathered from the members' own records, and the series may have further members that aren't given here. A pair of members is compared in the methods that have both. The methods disagree on it if two put it in opposite orders, each by more than any stated margin, and it's otherwise too close to tell if one is within that margin. Signs are counted likewise. A percentage is null where the mean size is within the margin. Agreement between methods doesn't show that they're right.", "quantities": [{"quantity": "the share of its energy that the projectile takes away, in %", "methods_and_checks": ["Each value is from one trajectory of a neutral atom into a slab at rest, by Born–Oppenheimer dynamics in VASP in the functional that is named. It hasn't been checked against measurements. The periodic cells are small, which can change what leaves and the damage. Such cells were tested against much larger ones with Ar, on a learned potential. Where either cell lost an atom off its top, both lost as many in about 70%. The counts of broken bonds differed by 28% of their mean. Bonds are judged by distance."], "members": [{"member": "a point 0.1 Å from the highest Si atom", "note": "In r²SCAN: The O stays, and once relaxed lies 0.7 Å above the host's top, bonded to 1 Si and 1 N (1.51 to 1.63 Å). Nothing leaves within 240 fs. Once relaxed, atoms of the slab that have moved by over 1 Å: none. The furthest move is 0.60 Å. Bonds between its remaining atoms that are broken: 1 Si–N. New ones: none. Its own record lists a doubt.", "r²SCAN": 0.0}, {"member": "point 1 of an evenly scattered sequence", "note": "In r²SCAN: The O stays, and once relaxed lies level with the host's top, bonded to 2 Si and 1 N (1.47 to 2.20 Å). Nothing leaves within 241 fs. Once relaxed, atoms of the slab that have moved by over 1 Å: none. The furthest move is 0.62 Å. Bonds between its remaining atoms that are broken: 1 Si–N. New ones: none. Its own record lists a doubt.", "r²SCAN": 0.0}]}, {"quantity": "the projectile's greatest depth beneath the host's highest atom, in Å", "methods_and_checks": ["Each value is from one trajectory of a neutral atom into a slab at rest, by Born–Oppenheimer dynamics in VASP in the functional that is named. It hasn't been checked against measurements."], "members": [{"member": "a point 0.1 Å from the highest Si atom", "note": "Its own record lists a doubt.", "r²SCAN": -0.56}, {"member": "point 1 of an evenly scattered sequence", "note": "Its own record lists a doubt.", "r²SCAN": 0.61}]}, {"quantity": "the greatest kinetic energy of any of the slab's atoms, in eV", "methods_and_checks": ["Each value is from one trajectory of a neutral atom into a slab at rest, by Born–Oppenheimer dynamics in VASP in the functional that is named. It hasn't been checked against measurements."], "members": [{"member": "a point 0.1 Å from the highest Si atom", "note": "Its own record lists a doubt.", "r²SCAN": 3.38}, {"member": "point 1 of an evenly scattered sequence", "note": "Its own record lists a doubt.", "r²SCAN": 2.39}]}, {"quantity": "the potential energy at the step with the greatest force on the projectile, in eV", "methods_and_checks": ["Single points in VASP on structures from one r²SCAN trajectory for each member, counted from the slab at rest and the projectile far away. All the methods share those structures, and what an impact leaves is partly chance, so their agreement doesn't make a jump between members a trend. No such energy has been checked against a measurement."], "members": [{"member": "a point 0.1 Å from the highest Si atom", "note": "Its own record lists a doubt.", "r²SCAN": 3.4, "r²SCAN+rVV10": 3.33, "PBEsol": 2.74, "RPBE": 3.75}, {"member": "point 1 of an evenly scattered sequence", "note": "Its own record lists a doubt.", "r²SCAN": 3.49, "r²SCAN+rVV10": 3.39, "PBEsol": 2.7, "RPBE": 3.89}], "agreement": {"margin": 0.2, "all methods": {"on_each_member's_sign": {"agree": 2, "disagree": 0}, "on_each_pair's_order": {"agree": 0, "disagree": 0, "too_close_to_tell": 1}}, "r²SCAN+rVV10 against r²SCAN": {"on_each_member's_sign": {"agree": 2, "disagree": 0}, "on_each_pair's_order": {"agree": 0, "disagree": 0, "too_close_to_tell": 1}, "mean_difference": -0.085, "mean_absolute_difference_as_percent_of_the_mean_size": 2.5, "mean_absolute_difference_in_changes_between_members_as_percent_of_their_mean_size": null}, "PBEsol against r²SCAN": {"on_each_member's_sign": {"agree": 2, "disagree": 0}, "on_each_pair's_order": {"agree": 0, "disagree": 0, "too_close_to_tell": 1}, "mean_difference": -0.725, "mean_absolute_difference_as_percent_of_the_mean_size": 21.0, "mean_absolute_difference_in_changes_between_members_as_percent_of_their_mean_size": null}, "RPBE against r²SCAN": {"on_each_member's_sign": {"agree": 2, "disagree": 0}, "on_each_pair's_order": {"agree": 0, "disagree": 0, "too_close_to_tell": 1}, "mean_difference": 0.375, "mean_absolute_difference_as_percent_of_the_mean_size": 10.9, "mean_absolute_difference_in_changes_between_members_as_percent_of_their_mean_size": null}}}, {"quantity": "the lasting energy of the relaxed slab and of all that left it, in eV", "methods_and_checks": ["Single points in VASP on structures from one r²SCAN trajectory for each member, counted from the slab at rest and the projectile far away. All the methods share those structures, and what an impact leaves is partly chance, so their agreement doesn't make a jump between members a trend. No such energy has been checked against a measurement. The periodic cells are small, which can change what leaves and the damage. Such cells were tested against much larger ones with Ar, on a learned potential. Where either cell lost an atom off its top, both lost as many in about 70%. The counts of broken bonds differed by 28% of their mean. Bonds are judged by distance."], "members": [{"member": "a point 0.1 Å from the highest Si atom", "note": "Its own record lists a doubt.", "r²SCAN": -3.53, "r²SCAN+rVV10": -3.61, "PBEsol": -4.17, "RPBE": -3.34}, {"member": "point 1 of an evenly scattered sequence", "note": "Its own record lists a doubt.", "r²SCAN": -3.12, "r²SCAN+rVV10": -3.2, "PBEsol": -3.81, "RPBE": -2.88}], "agreement": {"margin": 0.3, "all methods": {"on_each_member's_sign": {"agree": 2, "disagree": 0}, "on_each_pair's_order": {"agree": 1, "disagree": 0}}, "r²SCAN+rVV10 against r²SCAN": {"on_each_member's_sign": {"agree": 2, "disagree": 0}, "on_each_pair's_order": {"agree": 1, "disagree": 0}, "mean_difference": -0.08, "mean_absolute_difference_as_percent_of_the_mean_size": 2.4, "mean_absolute_difference_in_changes_between_members_as_percent_of_their_mean_size": 0.0}, "PBEsol against r²SCAN": {"on_each_member's_sign": {"agree": 2, "disagree": 0}, "on_each_pair's_order": {"agree": 1, "disagree": 0}, "mean_difference": -0.665, "mean_absolute_difference_as_percent_of_the_mean_size": 20.0, "mean_absolute_difference_in_changes_between_members_as_percent_of_their_mean_size": 12.2}, "RPBE against r²SCAN": {"on_each_member's_sign": {"agree": 2, "disagree": 0}, "on_each_pair's_order": {"agree": 1, "disagree": 0}, "mean_difference": 0.215, "mean_absolute_difference_as_percent_of_the_mean_size": 6.5, "mean_absolute_difference_in_changes_between_members_as_percent_of_their_mean_size": 12.2}}}]}